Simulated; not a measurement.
{"property": "binding of a point defect to a dislocation", "host": "Ru", "host_structure": "hcp", "dislocation": "basal ⟨a⟩ edge dislocation", "burgers_vector": "1/3⟨11-20⟩, 2.69 Å long", "line": "⟨1-100⟩", "glide_plane": "(0001)", "defect": "interstitial H", "series": ["Interstitials at the basal ⟨a⟩ edge dislocation in Ru, by defect", "Interstitial H at the dislocations of Ru, by dislocation", "Interstitial H at the basal ⟨a⟩ edge dislocation in hcp elements, by host"], "definition": "The defect's energy in the perfect crystal less that at its best place found at the core, each over the same cell without it, so that a positive value means attraction. The defect is defined by the atoms added and removed, and may take any shape.", "cell": "A periodic cell of 744 atoms, 9.3 Å long along the line, has two straight dislocations of opposite sign. Each lies 23 Å from the nearest other, and the cell was strained to cancel its mean normal stresses across the line, which leaves shear stresses of up to 1.7 GPa. Like dislocations repeat every 42 Å on a glide plane, which makes a split or spread core narrower than a lone one. One dislocation takes the defect.", "method": "Plane-wave PAW DFT in our DFT code, at 0 K, with no vibrations or spin–orbit coupling. Every run has a cutoff of 330 eV (the middle of its fade, and below the program's default for many elements), with our DFT code's larger frozen core for Ru, and Gaussian smearing of 0.25 eV. PBEsol relaxed the structures, at its own lattice. The values in r²SCAN and RPBE are single points on those, scaled to each one's own volume. Each supercell's energy follows our DFT code's search for lower electronic states, magnetic ones included. The reference is a perfect supercell of 256 atoms with the same length along the line. Forces are under 0.02 eV/Å, with the atoms over 11 Å across the line from the defect held, on a 1×1×2 k-mesh that is shifted by a quarter step. Half-shifted meshes of 2×2×6 and 3×3×7 in the two cells, run from the same moments with no new search, change PBEsol's binding by -0.02 eV, which is added to each method's value. They also decide between places within 0.08 eV.", "search": "At the core the learned potential PET-MAD made 72 relaxations, from unlike hollows and other places and from random leaps. DFT relaxed 4 structures: the lowest of those. The perfect crystal was searched likewise, with 1 in DFT.", "known_errors": "This kind of calculation narrowly missed its check against measurements. r²SCAN gave 9 of 13 bindings within a factor of 1.5 (median error 18%), while H in Al, N in Fe, O in Ta and Ag in Al were 36 to 70% too weak. Differences between like cases had 13 of 16 signs right, but a median error of 53%, where 50% was allowed. That covers only the hosts Al, Fe, Ni, Cu, Ag, Ta and W. In a test with embedded-atom potentials, this cell bound a vacancy 35% more strongly in Mg and 9% more strongly in Zr than a cell over twice as wide. In 5 DFT repeats, a line at least half as long again changed the binding by 0.015 eV (3%) on average. In 11 random cases, a search twice as wide and from another seed changed none by over 0.03 eV (3%). On nine bindings in Al, Cu, Mo and W, eight of them in smaller cells, r²SCAN in VASP differed by 0.012 eV (2%) on average, and by at most 0.035 eV (9%). On 27 in Al, Nb and Ta it differed by 0.029 eV (4%) on average, and most for Fe, whose moments differed too: by 0.12 eV (14%) in Ta, and by 0.23 eV in Nb, where our DFT code found no binding. In 58 tests of r²SCAN, PBEsol and RPBE on small cells, these settings gave forces within 0.5% of those at 600 eV with the default cores.", "binding_energy_eV": {"PBEsol": 0.41, "r²SCAN": 0.47, "RPBE": 0.41}, "agreement": "All find attraction. They span 0.06 eV, or 14% of their mean size.", "by_place": {"about": "PBEsol's binding at each unlike place that it relaxed, on the relaxations' mesh, plus the finer meshes' change of the best place's binding. So the other rows can be 0.1 eV off.", "columns": ["x from the core's middle (Å)", "y", "the clean site's volume (% over the crystal's)", "nearest atoms", "binding (eV)"], "rows": [[0.3, 2.0, 5.3, "4 Ru at 1.88–1.91 Å", 0.41], [0.3, 1.4, 4.8, "4 Ru at 1.89–2.02 Å", 0.36], [-1.3, 2.6, 7.6, "6 Ru at 1.91–2.27 Å", 0.36]]}, "structures_in_PBEsol": {"about": "Of the main states. Atoms are given in Å from the guest, with z along the line, and at the core y normal to (0001). The crystal's nearest neighbours are 2.66 Å apart. An interstitial's clean site is the six nearest atoms of the clean cell. A Löwdin charge depends on its basis, and suits only a comparison of the two places.", "clean_core": {"atoms_unlike_the_crystal's_by_common_neighbour_analysis_in_4.66_ang_of_line": {"fcc": 4, "other": 10}}, "at_the_core": {"ang_from_the_core's_middle": 2.0, "side": "away from the extra half-plane (stretched)", "clean_site's_Voronoi_volume_percent_over_the_crystal's": 5.3, "nearest_atoms": "4 Ru at 1.88–1.91 Å", "host_atoms_that_moved_over_0.3_bonds": 0, "Lowdin_charge_e": -0.14, "moment_added_to_the_cell_muB": 0.0, "atoms": ["H 0.00 0.00 0.00", "Ru 0.03 1.86 -0.29", "Ru -1.80 -0.25 0.49", "Ru 0.23 -0.20 -1.87", "Ru 1.83 -0.27 0.47", "Ru 1.18 -2.49 -0.64", "Ru -1.26 -2.48 -0.65", "Ru -0.19 -0.21 2.86", "Ru -0.02 -2.47 1.68", "Ru 1.48 1.82 2.01", "Ru -1.47 1.87 1.99", "Ru -2.94 1.89 -0.37", "Ru -1.43 1.86 -2.62", "Ru 2.94 1.92 -0.36", "Ru 1.49 1.90 -2.67", "Ru 3.05 -0.16 -1.96", "Ru -3.18 -0.20 -1.94", "Ru -0.05 -2.46 -2.97", "Ru 2.45 -2.48 1.75", "Ru -2.52 -2.50 1.75"]}, "in_the_perfect_crystal": {"nearest_atoms": "6 Ru at 1.92 Å", "host_atoms_that_moved_over_0.3_bonds": 0, "Lowdin_charge_e": -0.12, "moment_added_to_the_cell_muB": 0.0, "atoms": ["H 0.00 0.00 0.00", "Ru 1.37 1.08 -0.79", "Ru 1.37 -1.09 0.79", "Ru 0.00 1.08 1.59", "Ru -1.38 1.08 -0.79", "Ru -1.38 -1.09 0.79", "Ru 0.00 -1.08 -1.59", "Ru 0.00 1.07 -3.11", "Ru 0.00 -1.07 3.11", "Ru 2.70 -1.07 -1.56", "Ru 2.70 1.07 1.56", "Ru -2.70 1.07 1.56", "Ru -2.70 -1.07 -1.56", "Ru 1.35 3.19 0.78", "Ru 1.35 -3.19 -0.78", "Ru -1.35 3.19 0.78", "Ru 0.00 3.19 -1.56", "Ru 0.00 -3.19 1.56", "Ru -1.35 -3.19 -0.78"]}}, "run_times": ["PBEsol relaxation of the host alone in the dipole's cell, with a search for lower electronic states, in our DFT code (744 atoms): 293 s on one H200.", "a search of a defect's sites and shapes, with the learned potential PET-MAD, 2 runs (256 to 744 atoms): 422 to 580 s each on 16 vCPUs (AMD EPYC).", "PBEsol relaxation of the defect in the dipole's cell, with a search for lower electronic states, in our DFT code, 3 runs (745 atoms): 198 to 207 s each on one H200.", "PBEsol relaxation of the defect in the dipole's cell, with a search for lower electronic states, in our DFT code (745 atoms): 232 s on one H100.", "PBEsol single point of the host alone in the dipole's cell, on a finer mesh, in our DFT code, 2 runs (744 atoms): 91 to 172 s each on one H200.", "PBEsol single point of the defect in the dipole's cell, on a finer mesh, in our DFT code, 5 runs (745 atoms): 93 to 177 s each on one H200.", "PBEsol single point of the defect in the dipole's cell, on a finer mesh, in our DFT code, which lacked memory, which ended unfinished: 563 s on 32 vCPUs (Intel Xeon).", "r²SCAN single point of the defect in the dipole's cell, with a search for lower electronic states, in our DFT code (745 atoms): 354 s on one H200.", "r²SCAN single point of the host alone in the dipole's cell, with a search for lower electronic states, in our DFT code (744 atoms): 313 s on one H200.", "RPBE single point of the defect in the dipole's cell, with a search for lower electronic states, in our DFT code (745 atoms): 190 s on one H200.", "RPBE single point of the host alone in the dipole's cell, with a search for lower electronic states, in our DFT code (744 atoms): 185 s on one H200.", "PBEsol relaxation of the host alone in the perfect supercell, with a search for lower electronic states, in our DFT code (256 atoms): 671 s on 16 vCPUs (AMD EPYC).", "PBEsol relaxation of the defect in the perfect supercell, with a search for lower electronic states, in our DFT code (257 atoms): 1,125 s on 16 vCPUs (Intel Xeon).", "PBEsol single point of the host alone in the perfect supercell, on a finer mesh, in our DFT code (256 atoms): 28 s on one H200.", "PBEsol single point of the defect in the perfect supercell, on a finer mesh, in our DFT code (257 atoms): 28 s on one H100.", "r²SCAN single point of the defect in the perfect supercell, with a search for lower electronic states, in our DFT code (257 atoms): 1,642 s on 16 vCPUs (AMD EPYC).", "r²SCAN single point of the host alone in the perfect supercell, with a search for lower electronic states, in our DFT code (256 atoms): 1,040 s on 16 vCPUs (AMD EPYC).", "RPBE single point of the defect in the perfect supercell, with a search for lower electronic states, in our DFT code (257 atoms): 911 s on 16 vCPUs (AMD EPYC).", "RPBE single point of the host alone in the perfect supercell, with a search for lower electronic states, in our DFT code (256 atoms): 582 s on 16 vCPUs (AMD EPYC)."]}